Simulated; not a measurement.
{"property": "nucleation of a metal on a surface: a small cluster, flat against heaped", "metal": "W", "atoms": 2, "substrate": "monolayer WSe₂", "series": ["W clusters on monolayer WSe₂, by the number of atoms", "Clusters of 2 atoms on monolayer WSe₂, by the metal", "Clusters of 2 W atoms, by the substrate"], "slab": "It's one free-standing layer. Its cell has 48 atoms.", "method": "Plane-wave PAW DFT, with a dipole correction, a 2×2 k-mesh and 0.03 eV of Gaussian smearing, from which the energies are extrapolated to none. r²SCAN+rVV10 (cutoff 450 eV) chose the structures. PBEsol (420 eV) and rev-vdW-DF2 (420 eV) relaxed those again wherever they give a value, with no wider search. Each of these has its own lattice constant. HSE06+D3(BJ) (420 eV) gives single points on r²SCAN+rVV10's structures. In the DFT code each final energy had a search for lower electronic states with collinear spins, which doesn't try every magnetic order. There is no spin–orbit, zero-point or thermal term, and no vibrations were calculated. The free atom is in each method's lowest state, which needn't be the real atom's.", "search": "The learned potentials PET-MAD-S v1.6.0 and PET-OMat-S v1.0.0 (with D3) and a third one relaxed 350 random, grown and altered starts, and any that split or came within 4.3 Å of its periodic image was dropped. r²SCAN+rVV10 at 450 eV on a 1×1 k-mesh shifted off Γ began to relax 16 of their low structures, and went on with 9, of which 5 had the full settings. A potential also chose some of the relaxations' steps, but every structure here ends on DFT's own forces (at most 0.06 eV/Å, or 0.08 in the other relaxed methods).", "definitions": "A cluster is heaped if an atom sits on top of others, or stands over 1.2 Å above one and clearly further from the slab, so an upright one counts. Any other is called flat, and can be tilted, puckered or even three-dimensional. Either may be a saddle. One under which a bond of the slab has parted counts apart, as reacted. Reactions, alloying and defects weren't searched for. But for their difference, the energies are of the lower of flat and heaped, and a positive binding is a gain.", "known_errors": "This method missed our own marks against measurements. In r²SCAN+rVV10, dimers' binding on metals had a median error of 47% (0.09 eV; always guessing the measured median gives 34%), too strong in 6 of 14, with the right sign in 10 of 11 changes over 0.1 eV. Lone atoms' binding, nearly all on metals, had a median error of 26% (0.53 eV; always guessing the measured median gives 15%), too strong in 21 of 26, with the right sign in 48 of 62 changes over 0.1 eV. Whether the flat cluster of six is the lower gave the observed wetting in 50 of 59 pairs, and wrongly said 'wets' in 9 and 'does not wet' in 0, while guessing that metals alone are wetted gets 50. No nitride, silica or passivated face was among these. A search of twice the effort from another seed, on 25 random pairs of this sort, ended over 0.1 eV lower for 8 of 129 structures and as much higher for 1 (by at most 1.2 eV, or 11% of that one's binding against free atoms). It found 6 forms that the first hadn't, and missed 3. With a denser mesh (and a metal one layer thicker) or a wider sheet, the binding per atom of 12 clusters of four against free atoms moved by at most 0.09 eV (2%). Heaped less flat moved by at most 0.11 eV (10% of its mean size), but for one case whose new search missed the lowest heap, by 2.0 eV.", "doubts": ["Some of these results are doubtful; see the notes after them."], "energies_eV": {"heaped less flat, for the whole cluster (positive if flat is lower)": {"r²SCAN+rVV10": 0.04, "PBEsol": 0.08, "rev-vdW-DF2": 0.11, "HSE06+D3(BJ)": 0.08}, "binding per atom, against lone adatoms": {"r²SCAN+rVV10": 1.52, "HSE06+D3(BJ)": 1.4}, "binding of the last atom, against a lone adatom": {"r²SCAN+rVV10": 3.03, "HSE06+D3(BJ)": 2.8}, "energy per atom over the bulk metal": {"r²SCAN+rVV10": 5.66, "PBEsol": 5.61, "rev-vdW-DF2": 5.32}, "binding per atom, against free atoms": {"r²SCAN+rVV10": 2.69, "PBEsol": 3.54, "rev-vdW-DF2": 3.41, "HSE06+D3(BJ)": 2.79}}, "agreement_on_the_sign": {"heaped less flat, for the whole cluster (positive if flat is lower)": "too close to tell, as a value is within 0.05 eV of zero", "binding per atom, against lone adatoms": "all 4 methods agree"}, "reacted_over_the_lowest_intact_in_r²SCAN+rVV10_eV": -4.5, "structures_in_r²SCAN+rVV10": {"surface_cell_ang": [[13.2, 0.0], [6.6, 11.43]], "flat": {"shape": "a line", "raised_atoms": 0, "distances_between_neighbours_ang": [2.13], "each_atom's_nearest_in_the_slab_ang": ["Se 2.64", "Se 2.73, Se 2.73"], "heights_over_the_clean_slab's_highest_atom_but_H_ang": [2.57, 2.19], "largest_move_of_a_slab_atom_but_H_ang": 0.03, "bader_charge_e": 0.43, "atoms'_Hirshfeld_moments_muB": [-2.2, 2.1], "moment_of_the_cell_muB": 0.0, "highest_filled_and_lowest_empty_level_on_the_mesh_from_the_vacuum_eV": [-4.33, -3.66], "binding_within_the_cluster_lifted_off_and_frozen_eV": 3.78, "binding_of_that_frozen_cluster_to_the_slab_eV": 1.61, "distance_to_its_periodic_image_ang": 11.4, "atoms_from_its_middle_ang": ["W 0.00 1.05 0.19", "W 0.00 -1.05 -0.19"], "nearest_slab_atoms_ang": ["Se 0.00 1.65 -2.38", "Se 1.64 -1.23 -2.37", "Se -1.64 -1.23 -2.37"]}, "heaped": {"shape": "a line", "raised_atoms": 1, "distances_between_neighbours_ang": [2.18], "each_atom's_nearest_in_the_slab_ang": ["Se 4.30", "Se 2.59, Se 2.59, Se 2.60"], "heights_over_the_clean_slab's_highest_atom_but_H_ang": [3.89, 1.72], "largest_move_of_a_slab_atom_but_H_ang": 0.09, "bader_charge_e": 0.37, "atoms'_Hirshfeld_moments_muB": [2.5, -1.7], "moment_of_the_cell_muB": 0.0, "highest_filled_and_lowest_empty_level_on_the_mesh_from_the_vacuum_eV": [-4.52, -3.56], "binding_within_the_cluster_lifted_off_and_frozen_eV": 3.74, "binding_of_that_frozen_cluster_to_the_slab_eV": 1.61, "distance_to_its_periodic_image_ang": 13.2, "atoms_from_its_middle_ang": ["W -0.03 -0.02 1.09", "W 0.03 0.02 -1.09"], "nearest_slab_atoms_ang": ["Se 0.04 -1.95 -2.76", "Se -1.68 1.02 -2.76", "Se 1.75 1.02 -2.76", "W 0.04 0.03 -4.41"]}, "reacted": {"shape": "a line", "distances_between_neighbours_ang": [2.28], "each_atom's_nearest_in_the_slab_ang": ["Se 2.65, W 2.65, W 2.65, Se 2.80, Se 2.80, W 2.94", "Se 2.36, Se 2.53, Se 2.53"], "heights_over_the_clean_slab's_highest_atom_but_H_ang": [0.2, 1.31], "slab_bonds_parted": {"Se–W": 3}, "largest_move_of_a_slab_atom_but_H_ang": 2.86, "bader_charge_e": 1.27, "atoms'_Hirshfeld_moments_muB": [0.0, 0.0], "moment_of_the_cell_muB": 0.0, "highest_filled_and_lowest_empty_level_on_the_mesh_from_the_vacuum_eV": [-4.8], "distance_to_its_periodic_image_ang": 11.6, "atoms_from_its_middle_ang": ["W 0.86 0.50 -0.56", "W -0.86 -0.50 0.56"], "nearest_slab_atoms_ang": ["Se 0.70 0.40 2.08", "Se -2.87 0.27 -0.77", "Se -1.20 -2.62 -0.77", "W 0.38 2.15 -2.58", "W 2.05 -0.74 -2.58", "Se 2.02 3.04 -0.80", "Se 3.64 0.23 -0.80", "W -1.12 -0.64 -2.41", "Se -1.22 3.06 -0.83", "Se 2.04 -2.59 -0.83"]}}, "states_in_HSE06+D3(BJ)": {"flat": {"moment_of_the_cell_muB": 0.0, "highest_filled_and_lowest_empty_level_on_the_mesh_from_the_vacuum_eV": [-4.43, -3.45]}, "heaped": {"moment_of_the_cell_muB": 0.0, "highest_filled_and_lowest_empty_level_on_the_mesh_from_the_vacuum_eV": [-4.81, -3.4]}, "clean slab": {"band_edges_from_the_vacuum_on_a_3x3_mesh_through_Gamma_eV": [-5.48, -3.44]}, "D3's_part_of_heaped_less_flat_which_can_jump_with_coordination_eV": 0.15}, "lone_adatom": {"binding_against_the_free_atom_eV": {"r²SCAN+rVV10": 1.18, "HSE06+D3(BJ)": 1.39}, "in_r²SCAN+rVV10": {"each_atom's_nearest_in_the_slab_ang": ["Se 2.58, Se 2.58, Se 2.58"], "heights_over_the_clean_slab's_highest_atom_but_H_ang": [1.69], "largest_move_of_a_slab_atom_but_H_ang": 0.11, "bader_charge_e": 0.42, "atoms'_Hirshfeld_moments_muB": [4.3], "moment_of_the_cell_muB": 6.0, "highest_filled_and_lowest_empty_level_on_the_mesh_from_the_vacuum_eV": [-4.69, -3.78]}}, "free_atom's_unpaired_electrons": {"r²SCAN+rVV10": 6.0, "PBEsol": 6.0, "rev-vdW-DF2": 6.0, "HSE06+D3(BJ)": 6.0}, "bulk_metal_cohesive_energy_eV": {"r²SCAN+rVV10": 8.35, "PBEsol": 9.14, "rev-vdW-DF2": 8.73}, "clean_slab_in_r²SCAN+rVV10": {"band_edges_from_the_vacuum_on_a_3x3_mesh_through_Gamma_eV": [-5.35, -3.64]}, "notes_on_the_results": {"doubts": ["With 1 and 2 W a reacted structure lies lower in r²SCAN+rVV10, so the intact ones that the energies use are only metastable."]}, "run_times": ["relaxations with a learned potential, and not DFT, 6 runs (49 to 50 atoms): 1 to 5 s each on one shared H100.", "search for a cluster's structures on the learned potential PET-MAD-S v1.6.0, 2 runs (49 to 50 atoms): 108 to 113 s each on 8 vCPUs (AMD EPYC).", "search for a cluster's structures on the learned potential PET-OMat-S v1.0.0, 2 runs (49 to 50 atoms): 43 to 140 s each on 8 vCPUs (AMD EPYC, Intel Xeon).", "r²SCAN+rVV10 points of a first look at a cluster, in the DFT code, 7 runs (49 to 50 atoms): 101 to 480 s each on 8 vCPUs (AMD EPYC).", "r²SCAN+rVV10 points of a first look at a cluster (first steps chosen on PET-MAD-S v1.6.0, corrected to them), in the DFT code, 7 runs (49 to 50 atoms): 112 to 230 s each on 8 vCPUs (AMD EPYC).", "r²SCAN+rVV10 points of a first look at a cluster (first steps chosen on PET-OMat-S v1.0.0, corrected to them), in the DFT code, 9 runs (49 to 50 atoms): 111 to 462 s each on 8 vCPUs (AMD EPYC).", "r²SCAN+rVV10 points that relax a cluster (first steps chosen on PET-MAD-S v1.6.0, corrected to them), in the DFT code, 5 runs (49 to 50 atoms): 64 to 587 s each on 8 vCPUs (AMD EPYC).", "r²SCAN+rVV10 points that relax a cluster (first steps chosen on PET-OMat-S v1.0.0, corrected to them), in the DFT code, 5 runs (49 to 50 atoms): 41 to 336 s each on 8 vCPUs (AMD EPYC).", "r²SCAN+rVV10 points that relax a cluster, in the DFT code, 3 runs (49 to 50 atoms): 120 to 374 s each on 8 vCPUs (AMD EPYC).", "r²SCAN+rVV10 points that relax a cluster, with the search for lower states (first steps chosen on PET-MAD-S v1.6.0, corrected to them), in the DFT code, 4 runs (49 to 50 atoms): 238 to 439 s each on 16 vCPUs (AMD EPYC).", "r²SCAN+rVV10 points that relax a cluster, with the search for lower states, in the DFT code, 2 runs (49 to 50 atoms): 270 to 316 s each on 16 vCPUs (AMD EPYC).", "r²SCAN+rVV10 points that relax a cluster, with the search for lower states (first steps chosen on PET-OMat-S v1.0.0, corrected to them), in the DFT code, 2 runs (49 to 50 atoms): 286 to 879 s each on 16 vCPUs (AMD EPYC).", "PBEsol points that relax a cluster, with the search for lower states (first steps chosen on PET-MAD-S v1.6.0, corrected to them), in the DFT code (50 atoms): 244 s on 16 vCPUs (AMD EPYC).", "rev-vdW-DF2 points that relax a cluster, with the search for lower states (first steps chosen on PET-MAD-S v1.6.0, corrected to them), in the DFT code (50 atoms): 315 s on 16 vCPUs (AMD EPYC).", "HSE06+D3(BJ) single point of a cluster on its slab, with the search for lower states, in the DFT code, 3 runs (49 to 50 atoms): 45 to 51 s each on one H200.", "r²SCAN+rVV10 single points of a cluster lifted off its slab, with the search for lower states, in the DFT code, 2 runs (2 atoms): 67 to 78 s each on 8 vCPUs (AMD EPYC).", "PBEsol points that relax a cluster, with the search for lower states (first steps chosen on PET-OMat-S v1.0.0, corrected to them), in the DFT code, 2 runs (49 to 50 atoms): 137 to 469 s each on 16 vCPUs (AMD EPYC).", "rev-vdW-DF2 points that relax a cluster, with the search for lower states (first steps chosen on PET-OMat-S v1.0.0, corrected to them), in the DFT code, 2 runs (49 to 50 atoms): 185 to 303 s each on 16 vCPUs (AMD EPYC).", "r²SCAN+rVV10 scan of a sheet's lattice constant in the DFT code (3 atoms): 15 s on 8 vCPUs (AMD EPYC).", "r²SCAN+rVV10 relaxation of a clean slab (48 atoms): 223 s on 16 vCPUs (AMD EPYC).", "test of whether clusters break a slab's bonds, on the learned potential PET-MAD-S v1.6.0 (52 atoms): 62 s on 4 vCPUs (AMD EPYC).", "test of whether clusters break a slab's bonds, on the learned potential PET-OMat-S v1.0.0 (52 atoms): 71 s on 4 vCPUs (AMD EPYC).", "drawing of a cluster's random starts, 14 runs (49 to 54 atoms): 1 to 3 s each on 4 vCPUs (AMD EPYC).", "PBEsol scan of a sheet's lattice constant in the DFT code (3 atoms): 18 s on 8 vCPUs (AMD EPYC).", "PBEsol relaxation of a clean slab, 2 runs (48 atoms): 10 to 51 s each on 16 vCPUs (AMD EPYC).", "rev-vdW-DF2 scan of a sheet's lattice constant in the DFT code (3 atoms): 22 s on 8 vCPUs (AMD EPYC).", "rev-vdW-DF2 relaxation of a clean slab, 2 runs (48 atoms): 14 to 85 s each on 16 vCPUs (AMD EPYC).", "r²SCAN+rVV10 single point of a clean slab, with the search for lower states, in the DFT code (48 atoms): 201 s on 16 vCPUs (AMD EPYC).", "r²SCAN+rVV10 states of a free atom in the DFT code (1 atoms): 31 s on 8 vCPUs (AMD EPYC).", "r²SCAN+rVV10 relaxation of a bulk metal in the DFT code (1 atoms): 9 s on 8 vCPUs (AMD EPYC).", "r²SCAN+rVV10 single point of a clean slab, for its band edges, in the DFT code (48 atoms): 7 s on one H200.", "PBEsol single point of a clean slab, with the search for lower states, in the DFT code (48 atoms): 54 s on 16 vCPUs (AMD EPYC).", "PBEsol states of a free atom in the DFT code (1 atoms): 13 s on 8 vCPUs (AMD EPYC).", "PBEsol relaxation of a bulk metal in the DFT code (1 atoms): 8 s on 8 vCPUs (AMD EPYC).", "rev-vdW-DF2 single point of a clean slab, with the search for lower states, in the DFT code (48 atoms): 63 s on 16 vCPUs (AMD EPYC).", "rev-vdW-DF2 states of a free atom in the DFT code (1 atoms): 30 s on 8 vCPUs (AMD EPYC).", "rev-vdW-DF2 relaxation of a bulk metal in the DFT code (1 atoms): 12 s on 8 vCPUs (AMD EPYC).", "HSE06+D3(BJ) single point of a clean slab, with the search for lower states, in the DFT code (48 atoms): 40 s on one H200.", "HSE06+D3(BJ) states of a free atom in the DFT code (1 atoms): 27 s on 8 vCPUs (AMD EPYC).", "HSE06+D3(BJ) single point of a clean slab, for its band edges, in the DFT code (48 atoms): 12 s on one H200."]}